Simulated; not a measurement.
{"material": "amorphous Al₅₇Si₂₅Y₁₈ oxide", "family": "silicate, aluminate and oxynitride glasses", "design": {"Al": 57, "Mg": 0, "Sr": 0, "La": 0, "Y": 18, "Sc": 0, "Ta": 0, "Ti": 0, "nitrogen": 0}, "nominal_atomic_percent": {"Al": 21.71, "Si": 9.52, "Y": 6.86, "O": 61.91}, "method": "One small cell of this glass, which a learned potential quenched from the melt. r²SCAN in the DFT code relaxed the atoms without spin, in a cell whose volume the potential had set, and HSE06 was run on the result. A gap lies between a cell's highest filled and lowest empty levels at Γ, so tail and defect states count. The formation energy is from the elements' crystals and O₂ and N₂ molecules, with no correction. The quench is many orders of magnitude faster than any real melt's, and the glass has no hydrogen or pores, so a deposited film may be denser or lighter. This composition may crystallise or unmix when it is really melted.", "check_against_measurements": "None of these values has been checked against measurements.", "atoms_in_the_cell": {"Al": 18, "O": 50, "Si": 7, "Y": 6}, "shows_crystalline_order": false, "formation_energy_ev_per_atom": -3.222, "r2scan_gap_ev": 4.582, "hse06_gap_ev": 5.655, "relaxation": {"converged": true, "steps": 7, "energy_change_ev": -0.072, "largest_force_left_ev_per_angstrom": 0.042}, "structure_from_the_learned_potential": {"cubic_cell_side_angstrom": 10.073, "positions_angstrom": {"Al": [[6.244, 3.068, 8.268], [8.505, 8.304, 3.656], [1.324, 8.286, 3.371], [6.559, 7.748, 6.25], [3.955, 9.466, 7.03], [3.161, 0.981, 2.433], [3.68, 5.035, 7.811], [3.973, 2.417, 6.48], [1.337, 2.863, 7.674], [4.245, 8.426, 2.58], [1.689, 4.53, 0.118], [2.537, 3.762, 2.814], [5.531, 2.766, 3.765], [0.577, 7.443, 0.244], [7.382, 5.494, 4.362], [9.731, 5.722, 2.167], [4.65, 3.71, 0.965], [4.665, 5.678, 4.525]], "O": [[8.767, 4.798, 5.168], [4.831, 3.807, 7.277], [2.188, 4.249, 8.522], [5.004, 0.025, 2.423], [0.418, 7.53, 2.032], [3.055, 4.48, 1.236], [6.521, 1.289, 8.203], [8.561, 4.371, 1.673], [10.003, 3.599, 6.976], [8.402, 6.537, 3.285], [1.929, 6.965, 4.385], [7.35, 3.023, 6.629], [3.836, 1.039, 7.536], [3.314, 4.528, 4.175], [2.341, 2.996, 6.249], [4.994, 1.92, 5.178], [6.192, 6.255, 5.472], [0.449, 5.689, 0.454], [0.936, 6.645, 6.661], [7.476, 3.849, 9.273], [7.741, 6.342, 0.093], [6.942, 8.926, 9.582], [5.993, 4.725, 1.243], [9.998, 0.817, 0.949], [7.649, 7.348, 7.598], [6.901, 1.652, 3.432], [6.854, 1.118, 0.877], [7.601, 9.305, 2.592], [2.723, 0.943, 0.671], [4.204, 8.743, 8.595], [3.455, 6.066, 6.3], [1.874, 2.096, 3.025], [4.914, 2.788, 9.617], [8.775, 0.205, 7.217], [2.536, 8.752, 6.306], [4.333, 2.58, 2.416], [2.687, 9.334, 2.94], [5.494, 9.127, 6.279], [9.164, 2.277, 4.791], [2.086, 7.721, 9.609], [9.4, 8.19, 9.301], [4.571, 7.166, 3.649], [0.778, 4.541, 3.056], [0.962, 3.034, 0.65], [6.016, 4.433, 3.936], [4.133, 6.122, 9.057], [1.013, 1.472, 8.674], [4.309, 7.981, 0.93], [7.779, 8.528, 5.255], [10.061, 8.865, 4.324]], "Si": [[7.804, 7.638, 9.206], [3.679, 7.572, 9.599], [2.295, 7.215, 5.957], [1.235, 1.474, 0.212], [6.634, 0.471, 2.323], [8.762, 3.348, 5.949], [7.418, 4.774, 0.52]], "Y": [[8.377, 0.542, 9.338], [5.003, 0.544, 9.633], [9.633, 8.486, 6.592], [9.688, 2.502, 2.617], [7.018, 0.811, 5.991], [1.2, 4.765, 5.274]]}}, "structure_relaxed_by_dft": {"cubic_cell_side_angstrom": 10.073, "positions_angstrom": {"Al": [[6.239, 3.077, 8.271], [8.492, 8.3, 3.662], [1.307, 8.292, 3.356], [6.551, 7.747, 6.267], [3.946, 9.472, 7.03], [3.178, 0.978, 2.43], [3.698, 5.042, 7.799], [3.961, 2.423, 6.455], [1.344, 2.871, 7.682], [4.24, 8.412, 2.572], [1.675, 4.531, 0.12], [2.567, 3.758, 2.805], [5.531, 2.774, 3.761], [0.589, 7.412, 0.235], [7.374, 5.497, 4.382], [9.714, 5.71, 2.169], [4.644, 3.729, 0.949], [4.656, 5.692, 4.535]], "O": [[8.763, 4.835, 5.216], [4.825, 3.796, 7.256], [2.202, 4.266, 8.525], [4.978, 0.033, 2.403], [0.401, 7.524, 2.021], [3.048, 4.501, 1.229], [6.504, 1.289, 8.201], [8.545, 4.358, 1.69], [9.996, 3.594, 6.993], [8.399, 6.534, 3.296], [1.927, 6.968, 4.357], [7.342, 3.009, 6.622], [3.817, 1.049, 7.521], [3.307, 4.541, 4.173], [2.326, 3.013, 6.242], [4.965, 1.906, 5.152], [6.184, 6.249, 5.499], [0.411, 5.668, 0.453], [0.945, 6.647, 6.628], [7.478, 3.838, 9.283], [7.742, 6.34, 0.105], [6.965, 8.923, 9.593], [5.984, 4.743, 1.232], [10.037, 0.789, 0.96], [7.662, 7.349, 7.606], [6.882, 1.64, 3.432], [6.84, 1.122, 0.875], [7.564, 9.296, 2.611], [2.744, 0.955, 0.667], [4.179, 8.764, 8.603], [3.449, 6.063, 6.278], [1.903, 2.097, 3.047], [4.904, 2.804, 9.605], [8.779, 0.209, 7.23], [2.554, 8.747, 6.274], [4.326, 2.617, 2.413], [2.679, 9.324, 2.916], [5.501, 9.135, 6.308], [9.173, 2.329, 4.796], [2.109, 7.615, 9.604], [9.419, 8.175, 9.29], [4.604, 7.189, 3.668], [0.774, 4.527, 3.058], [0.959, 3.03, 0.654], [6.011, 4.441, 3.946], [4.232, 6.136, 9.01], [1.03, 1.474, 8.682], [4.333, 7.961, 0.927], [7.784, 8.522, 5.275], [10.048, 8.876, 4.308]], "Si": [[7.823, 7.632, 9.213], [3.717, 7.558, 9.59], [2.298, 7.215, 5.926], [1.249, 1.478, 0.217], [6.612, 0.471, 2.321], [8.754, 3.376, 5.968], [7.417, 4.769, 0.525]], "Y": [[8.376, 0.54, 9.35], [4.979, 0.566, 9.631], [9.596, 8.463, 6.613], [9.718, 2.477, 2.644], [7.027, 0.799, 6.019], [1.2, 4.761, 5.269]]}}, "run_times": ["a learned potential's quench at 7 K/ps in LAMMPS, 4 melts to a run, 4 runs (399 atoms): 4,275 to 4,366 s each on 4 vCPUs (AMD EPYC).", "a learned potential's quench of 6 small cells in LAMMPS (79 atoms): 254 s on 4 vCPUs (AMD EPYC).", "r²SCAN relaxation, 6 runs (79 to 81 atoms): 23 to 87 s each on 16 vCPUs (Intel Xeon).", "r²SCAN single point, 6 runs (79 to 81 atoms): 6 to 14 s each on 16 vCPUs (AMD EPYC, Intel Xeon).", "HSE06 single point, 6 runs (79 to 81 atoms): 16 to 29 s each on 16 vCPUs (AMD EPYC, Intel Xeon)."]}